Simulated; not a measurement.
{"formula": "Ti8Ni3Pd", "space_group": "P4/mmm", "property": "plasma frequency and Fermi velocity", "method": {"name": "r²SCAN", "program": "The DFT code and BoltzTraP2 26.3.1", "known_error": "In our tests on 28 metals, its plasma frequencies missed the measured ones by 13% in the median and were mostly too high, most of all in the magnets Fe and FeSn, at 1.7 and 2.6 times the measured."}, "notes": ["BoltzTraP2 interpolated the bands from 306 irreducible k-points. The sums over the Fermi surface are at 300 K, without spin–orbit coupling. The plasma frequency is Drude's, unscreened. All electrons are taken to have one mean free path λ, which isn't calculated. Correlations that make electrons heavier are left out."], "values": {"plasma_frequency_eV": 4.09, "rms_fermi_velocity_1e5_m_per_s": 3.83, "resistivity_times_mean_free_path_1e-16_ohm_m2": 11.5, "lowest_plasma_frequency_eV": 3.12, "highest_plasma_frequency_eV": 4.5, "resistivity_times_mean_free_path_along_best_axis_1e-16_ohm_m2": 9.59, "resistivity_times_mean_free_path_along_worst_axis_1e-16_ohm_m2": 19.2}, "structure": {"cell": {"a": 3.008, "c": 19.658}, "sites": [["Ti", "2g", 0, 0, 0.1678], ["Ti", "2g", 0, 0, 0.3215], ["Ti", "2h", 0.5, 0.5, 0.077], ["Ti", "2h", 0.5, 0.5, 0.4125], ["Ni", "1a", 0, 0, 0], ["Ni", "2h", 0.5, 0.5, 0.245], ["Pd", "1b", 0, 0, 0.5]], "relaxed_in": "r²SCAN", "starting_structure": "a guess, made by putting other elements into another crystal's structure, and relaxing or resizing it with learned potentials"}, "ground_state": {"method": "r²SCAN", "program": "dft", "energy_above_hull_meV_per_atom": 2, "magnetic_order": "none"}, "notes_on_the_results": {"notes": ["The plasma frequency is 4.50 eV in the ab plane and 3.12 along c, with a root mean square of 4.09. On their own k-mesh, these sums have 0.65 states per eV and atom at the Fermi level.", "The resistivity times λ is 9.59 × 10⁻¹⁶ Ω m² in the ab plane and 19.2 along c, with a harmonic mean of 11.5."]}, "run_times": {"this_property": ["r²SCAN single point with band energies (12 atoms, 242 k-points, bands at 63 k-points): 19 s on 4 vCPUs (AMD EPYC).", "r²SCAN single point with band energies, 4 runs (12 atoms, 242 k-points): from 12 s (bands at 135 k-points) to 23 s (bands at 320 k-points) on 16 vCPUs (AMD EPYC), summing to 72 s.", "BoltzTraP2, band interpolation and Boltzmann transport, 3 runs (12 atoms, 11 bands): from 4 s (63 irreducible k-points) to 5 s (306 irreducible k-points) on 4 vCPUs (AMD EPYC), summing to 14 s.", "Together these used 21 vCPU-minutes."]}}